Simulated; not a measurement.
{"formula": "EuNb2V2O11", "space_group": "R-3m", "property": "plasma frequency and Fermi velocity", "method": {"name": "r²SCAN", "program": "The DFT code and BoltzTraP2 26.3.1", "known_error": "In our tests on 28 metals, its plasma frequencies missed the measured ones by 13% in the median and were mostly too high, most of all in the magnets Fe and FeSn, at 1.7 and 2.6 times the measured."}, "notes": ["BoltzTraP2 interpolated the bands from 1814 irreducible k-points. The sums over the Fermi surface are at 300 K, without spin–orbit coupling. The plasma frequency is Drude's, unscreened. All electrons are taken to have one mean free path λ, which isn't calculated. Correlations that make electrons heavier are left out.", "r²SCAN puts europium's filled 4f states too high, so the real crystal may be a semiconductor, with no Fermi surface.", "These are the figures of the magnetic order that is given, and can change much with that order.", "The remaining notes are on the crystal's structure and ground state.", "r²SCAN can make the volume of a compound of divalent Eu 5% too small.", "r²SCAN can choose the wrong magnetic order in a metal."], "caution": "The crystal's structure or ground state is in some doubt; see the notes after the results.", "values": {"plasma_frequency_eV": 0.78, "rms_fermi_velocity_1e5_m_per_s": 0.77, "resistivity_times_mean_free_path_1e-16_ohm_m2": 99.4, "lowest_plasma_frequency_eV": 0.36, "highest_plasma_frequency_eV": 0.92, "resistivity_times_mean_free_path_along_best_axis_1e-16_ohm_m2": 75.1, "resistivity_times_mean_free_path_along_worst_axis_1e-16_ohm_m2": 280, "spin_polarisation_of_current_percent": 46}, "structure": {"cell": {"a": 5.548, "c": 26.564}, "sites": [["Eu", "3a", 0, 0, 0], ["Nb", "6c", 0, 0, 0.1286], ["V", "6c", 0, 0, 0.3905], ["O", "6c", 0, 0, 0.3289], ["O", "9d", 0.5, 0, 0.5], ["O", "18h", 0.1603, 0.8397, 0.0764]], "relaxed_in": "r²SCAN", "starting_structure": "a guess, made by putting other elements into another crystal's structure, and relaxing or resizing it with learned potentials"}, "ground_state": {"method": "r²SCAN", "program": "dft", "energy_above_hull_meV_per_atom": 19, "magnetic_order": "ferromagnetic", "kind_of_order_is_decided_in_this_method": false}, "notes_on_the_results": {"notes": ["The plasma frequency is 0.92 eV in the ab plane and 0.36 along c, with a root mean square of 0.78.", "The resistivity times λ is 75.1 × 10⁻¹⁶ Ω m² in the ab plane and 280 along c, with a harmonic mean of 99.4.", "The mean plasma frequency is 0.67 eV for the majority spin and 0.40 eV for the minority spin, which add in squares. In these sums the two spins have 0.53 and 0.05 states per eV and atom, with root-mean-square velocities of 0.69 and 1.40 × 10⁵ m/s. With one relaxation time, the current's spin polarisation is 46%, in favour of the majority spin.", "The remaining notes are on the crystal's structure and ground state.", "The magnetic order is undecided, since the lowest states are too close to rank with confidence.", "r²SCAN puts europium's filled 4f states too high, which often closes a gap, and then makes its magnetic order unreliable. In that functional the crystal's electrons nearly fill whole bands, so the real one may well be a semiconductor."]}, "run_times": {"this_property": ["r²SCAN single point with band energies, 9 runs (16 atoms, 405 k-points, spin-polarised): from 47 s (bands at 320 k-points) to 2.9 min (bands at 604 k-points) on 16 vCPUs (Intel Xeon), summing to 13 min.", "BoltzTraP2, band interpolation and Boltzmann transport, 4 runs (16 atoms, 11 bands): from 3 s (86 irreducible k-points) to 13 s (1,814 irreducible k-points) on 4 vCPUs (Intel Xeon), summing to 23 s.", "Together these used 3.4 vCPU-hours."]}}